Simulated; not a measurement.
{"formula": "VO(AsO4)", "space_group": "Cc", "property": "band gap", "method": {"name": "HSE06, without phonons or spin–orbit coupling, but for the values that name the coupling", "program": "dft", "known_error": "In our tests on 25 oxides of early transition metals to which it gave 2 to 4 eV, HSE06 missed the measured gap, mostly an edge of absorption, by 0.4 eV on average, and was usually too wide."}, "notes": ["Coordinates of k are in the reciprocal axes of the conventional cell."], "structure": {"cell": {"a": 7.491, "b": 7.059, "c": 7.4, "beta": 116.59}, "sites": [["V", "4a", 0, 0.2318, 0], ["As", "4a", 0.2071, 0.3694, 0.708], ["O", "4a", 0.0412, 0.4932, 0.0185], ["O", "4a", 0.0826, 0.2264, 0.7922], ["O", "4a", 0.1914, 0.1666, 0.1931], ["O", "4a", 0.3158, 0.2264, 0.6053], ["O", "4a", 0.3799, 0.4949, 0.9005]], "relaxed_in": "r²SCAN", "starting_structure": "a guess, made by putting other elements into another crystal's structure, and relaxing or resizing it with learned potentials"}, "values": {"band_gap_eV": 3.67, "gap_type": "direct", "valence_top_at": "Γ", "conduction_bottom_at": "Γ", "least_direct_gap_eV": 3.67, "band_gap_with_spin_orbit_eV": 3.67}, "ground_state": {"method": "r²SCAN", "program": "dft", "energy_above_hull_meV_per_atom": 0, "band_gap_eV": 2.33, "magnetic_order": "none"}, "notes_on_the_results": {"notes": ["The valence bands are as high at the zone-boundary point k = (0.5, 0.5, −0.5), to within 0.01 eV.", "Spin–orbit coupling doesn't change the gap in r²SCAN on this structure, and so is taken not to change HSE06's."]}, "run_times": {"this_property": ["HSE06 single point with band energies (14 atoms, 63 k-points, bands at 5 k-points): 27 s on 16 vCPUs (AMD EPYC).", "r²SCAN+SOC single point with band energies (14 atoms, 63 k-points, with a search for the band edges over many further k-points): 30 s on 16 vCPUs (AMD EPYC).", "Together these used 15 vCPU-minutes.", "Of these, the runs added for a study of the band edges with spin–orbit coupling (methods run: r²SCAN+SOC) used 8.0 vCPU-minutes.", "A calculation may also rest on runs that weren't added for it."]}}